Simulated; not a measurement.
{"reaction": "Zn(C2H5)2 + Si2H6 → ZnH(C2H5) + CH3CH2SiH2SiH3", "what": "Exchange of ligands in the gas: C2H5 on Zn changes places with H on the Si of Si2H6.", "about": "One reaction of two uncharged molecules in the gas. The first is a precursor for atomic layer or chemical vapour deposition, a fragment of one or the product of its earlier exchanges, and the other a co-reactant, etchant, by-product or radical that it may meet. Such reactions run where doses overlap, and are only analogues of those on a surface. The reaction was listed by rule, so the same pair may react faster in another way, and its molecules may never have been made. Each is taken as a monomer, though some, such as BH3 and many of Al's, dimerise. Formulas show which atoms are joined, and no multiple bonds.", "method": {"program": "PySCF 2.15.1, in Gaussian basis sets with density fitting. Elements beyond Kr have scalar-relativistic core potentials, and lighter ones no relativity.", "search": "The learned potential OrbMol-v2 searched each molecule's shapes, conformers and spins. It sought the path from random guesses with the bonds half made, and by drawing the free molecules together, and followed each saddle down on both sides. Isomers of one complex are taken to interconvert freely.", "structures": "The lowest few forms of each molecule and the lowest path's saddles were relaxed in ωB97X-D3(BJ), in def2-TZVP with def2-SVP on C and H. So were that path's intermediates, and the reactants' complex and the deepest one where the potential binds them by over 34 kJ/mol, in one whole spin. That functional also gave the harmonic vibrations (by finite differences), the dipoles, the Mayer bond orders and the Hirshfeld charges, whose free atoms are spherical, spin-restricted Hartree–Fock ones.", "energies": "Single points on those structures in def2-TZVPD, with no counterpoise correction. ωB97M-V is the main method, and each molecule has the spin that is lowest in it. Open shells are unrestricted, and so is a singlet saddle, pair's complex or molecule with a partly filled d shell, where ωB97X-D3(BJ) finds that lower. Those states were tested for stability only in that functional, from which the others start. The d⁰ molecules of Cr, Ru and Os were tested too, unless a doubt says otherwise, but are taken as open shells only where all four functionals prefer that by 8 kJ/mol or more, since exact exchange favours it. Other singlet molecules are restricted and untested. r²SCAN has no exact exchange, and usually puts barriers too low. Spin–orbit coupling is left out, but for the levels of free O, OH and halogen atoms, which are from separate first-order PBE0 runs in our DFT code.", "CCSD(T)": "On restricted Hartree–Fock orbitals with a frozen core, in def2-TZVPP, plus MP2's change on going to def2-QZVPP. It isn't extrapolated to a complete basis. Transition metals' outer s and p shells, and the d shells of Ga to Br and In to I, are correlated in these valence bases with no counterpoise correction, which overbinds their saddles and complexes (by up to 26 kJ/mol, or 39%, in a few tests in MP2).", "thermal_terms": "Ideal gases at 1 bar, of rigid rotors with unscaled harmonic vibrations, each in one conformer. The entropy of modes under about 100 cm⁻¹ is damped by Grimme's formula. All the methods share these terms.", "rates": "Transition-state theory from the free reactants over each saddle, with Eckart's tunnelling. That is in series with their meeting, as hard spheres 5 Å across, and with the products' parting, by detailed balance with such a meeting (or for a single product, with its falling apart at kT/h). They're forward rates, in the limit of high pressure, with any complex in a steady state. An error of 10 kJ/mol changes one eightfold at 300 °C. The shared entropies' error can be tenfold too, and isn't in the spread."}, "known_errors": ["Against measurements on small molecules, ωB97M-V missed three of our five marks. Its reaction enthalpies are off by 7 kJ/mol on average (8%) in 27 cases with no transition metal, which passed, and by 20 (24%) in 14 with one, which missed. Its 16 rates of abstraction are off threefold on average, which passed. Its 12 other rates are off twentyfold, and their changes between like cases by 106%, which missed. The worst are its only two of transition metals: Ti(NMe2)4 with NH3 is ten million times too slow, for no known reason, and Fe(CO)4 with H2, which changes spin, 20,000 times too fast. Its 20 activation energies are off by 7 kJ/mol (42%), which missed. In that order CCSD(T), which lacks that Ti case, is off by 6%, 16%, elevenfold, eightfold and 21%. Four more cases have no calculated rate. Nearly all the rates are of silanes and germanes, and none is of Mo, W, Ru, Rh or Ir, nor of an exchange between centres, a silylation, an addition to an oxo or a transfer of O.", "In 47 random cases with a rate, most of them small, a separate search from other random starts gave one over ten times higher in 1 (2%), by 300,000 times, and over ten times lower in 2.", "DFT refines only the potential's lowest saddle for a stage, unless that fails. "], "molecules": {"Zn(C2H5)2": {"spin": "singlet", "reacting_bonds": ["Zn–C 1.96 Å, order 0.97"], "charges_e": ["Zn +0.48"], "dipole_D": 0.13, "symmetry_number": 2}, "Si2H6": {"spin": "singlet", "reacting_bonds": ["Si–H 1.49 Å, order 0.95"], "charges_e": ["Si +0.20"], "dipole_D": 0.0, "symmetry_number": 6}, "ZnH(C2H5)": {"spin": "singlet", "reacting_bonds": ["Zn–H 1.54 Å, order 0.94"], "charges_e": ["Zn +0.41"], "dipole_D": 0.54, "symmetry_number": 1}, "CH3CH2SiH2SiH3": {"spin": "singlet", "reacting_bonds": ["Si–C 1.88 Å, order 1.07"], "charges_e": ["Si +0.23"], "dipole_D": 1.01, "symmetry_number": 1}}, "reaction_enthalpy_at_298_K_kJ_mol": {"ωB97M-V": -24.4, "PW6B95-D3(BJ)": -20.9, "PBE0-D3(BJ)": -22.9, "r²SCAN-D4": -21.1, "CCSD(T)": -11.9, "range": "12.5 kJ/mol, 62% of their mean size", "signs": "agree"}, "of_which_zero_point_kJ_mol": 0.4, "reaction_entropy_at_298_K_J_mol_K": 9.4, "ωB97M-V_reaction_free_energy_at_1_bar_kJ_mol": {"100 °C": -28.2, "200 °C": -29.5, "300 °C": -31.0, "400 °C": -32.5}, "paths": [{"whole_spin": "singlet", "tries": 176, "path": "The lowest found. A lower one may exist.", "stages": [{"saddle_between": "the reactants' complex and the products' complex, by descents on the potential, whose saddle is like this one", "imaginary_mode_cm-1": "354i", "enthalpy_over_the_free_reactants_at_298_K_kJ_mol": {"ωB97M-V": 123.1, "PW6B95-D3(BJ)": 112.4, "PBE0-D3(BJ)": 110.0, "r²SCAN-D4": 108.8, "CCSD(T)": 120.2, "range": "14.3 kJ/mol, 12% of their mean size", "signs": "agree"}, "of_which_zero_point_kJ_mol": 5.2, "entropy_at_298_K_J_mol_K": -177.4, "parting": ["Zn–C 2.16 Å, order 0.47", "Si–H 1.67 Å, order 0.50"], "forming": ["Zn–H 1.72 Å, order 0.43", "Si–C 2.29 Å, order 0.53"], "other_bonds_between_the_two": ["Zn–Si 2.45 Å, order 0.36"], "charge_on_the_first_reactants_atoms_e": 0.11, "structure_Å": "Zn 0.00 0.00 0.00; C -2.03 0.26 0.70; H -1.39 0.59 1.55; H -2.67 1.14 0.53; C -2.84 -0.95 1.14; H -3.48 -1.33 0.32; H -2.18 -1.78 1.45; H -3.51 -0.73 1.99; C 1.60 -0.49 1.01; H 2.09 0.44 1.38; H 2.33 -0.97 0.34; C 1.28 -1.41 2.20; H 2.18 -1.68 2.78; H 0.56 -0.95 2.90; H 0.82 -2.36 1.86; Si -1.15 -2.15 -1.73; H -2.30 -3.09 -1.63; H -0.23 -2.46 -0.60; H -0.40 -2.40 -2.99; Si -1.87 0.08 -1.58; H -0.38 0.82 -1.47; H -3.35 0.13 -1.38; H -1.81 0.60 -2.99"}]}], "rates": {"°C": [100, 200, 300, 400], "log10_rate_constant_cm3_per_molecule_and_s": {"ωB97M-V": [-32.9, -29.2, -26.7, -25.0], "PW6B95-D3(BJ)": [-31.4, -28.0, -25.7, -24.1], "PBE0-D3(BJ)": [-31.1, -27.7, -25.5, -23.9], "r²SCAN-D4": [-30.9, -27.6, -25.4, -23.8], "CCSD(T)": [-32.5, -28.9, -26.4, -24.7], "range": [2.0, 1.6, 1.3, 1.2]}, "ωB97M-V_log10_chance_per_collision": [-23.5, -19.8, -17.3, -15.6], "ωB97M-V_limited_at_300_°C_by": "a saddle", "ωB97M-V_tunnelling_factor_at_the_highest_saddle": [1.1, 1.1, 1.0, 1.0]}, "run_times": ["search over shapes, conformers and spins, with the learned potential OrbMol-v2, 4 runs (8 to 15 atoms): 16 to 30 s each on 4 vCPUs (AMD EPYC, Intel Xeon).", "ωB97X-D3(BJ) relaxations and vibrations, and single points in four functionals, in PySCF, 2 runs (14 to 15 atoms): 175 to 303 s each on 8 vCPUs (AMD EPYC).", "ωB97X-D3(BJ) relaxations and vibrations, and single points in four functionals, in PySCF, 2 runs (8 to 9 atoms): 60 to 127 s each on 4 vCPUs (AMD EPYC).", "search for a reaction's path, with the learned potential OrbMol-v2, 2 runs (23 atoms): 692 to 879 s each on 16 vCPUs (AMD EPYC).", "ωB97X-D3(BJ) saddle search and vibrations, and single points in four functionals, in PySCF (23 atoms): 1,774 s on 8 vCPUs (AMD EPYC).", "CCSD(T) in a triple-zeta basis, and MP2 in that and a quadruple-zeta one, in PySCF (23 atoms): 7,282 s on 32 vCPUs (Intel Xeon).", "CCSD(T) in a triple-zeta basis, and MP2 in that and a quadruple-zeta one, in PySCF (15 atoms): 1,568 s on 16 vCPUs (AMD EPYC).", "CCSD(T) in a triple-zeta basis, and MP2 in that and a quadruple-zeta one, in PySCF (8 atoms): 59 s on 4 vCPUs (AMD EPYC).", "CCSD(T) in a triple-zeta basis, and MP2 in that and a quadruple-zeta one, in PySCF, 2 runs (9 to 14 atoms): 245 to 425 s each on 8 vCPUs (AMD EPYC)."]}